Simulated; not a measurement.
{"film": "amorphous InGaZnO₄", "guest": "Re", "method": "Plane-wave PAW r²SCAN, at Γ and 330 eV, with one added atom in a few amorphous cells. The cells were quenched by a learned potential, or built by bond switching with an assumed chemistry and annealed by one, and then relaxed by DFT.", "no_result": "At every charge that was tried, r²SCAN left an electron, a hole or a spin away from the guest in most of the cells. Its gap is too narrow, so that needn't be so in the real film.", "run_times": ["a relaxation of the film alone, in r²SCAN at the searches' cutoff, in the DFT code, 3 runs (105 atoms): 20 to 21 s each on 4 vCPUs (AMD EPYC).", "the guest's starting places, by geometry alone, 3 runs: 7 s each on 4 vCPUs (AMD EPYC 9755).", "relaxations with a learned potential, and not DFT, 36 runs (106 atoms): 6 to 27 s each on one shared H100.", "relaxations at each charge, in r²SCAN at the searches' cutoff, in the DFT code, 3 runs (106 atoms): 144 to 198 s each on one H100.", "the free atom in r²SCAN, in the DFT code (1 atoms): 25 s on 8 vCPUs (AMD EPYC).", "the free atom in r²SCAN+rVV10, in the DFT code (1 atoms): 38 s on 8 vCPUs (AMD EPYC).", "the free atom in PBEsol, in the DFT code (1 atoms): 18 s on 8 vCPUs (AMD EPYC).", "the free atom in HSE06, in the DFT code (1 atoms): 29 s on 8 vCPUs (AMD EPYC).", "the free atom in DD-PBE0, in the DFT code (1 atoms): 39 s on 8 vCPUs (AMD EPYC 9755).", "the guest's own crystal, relaxed in r²SCAN, in the DFT code (2 atoms): 18 s on 8 vCPUs (AMD EPYC).", "the guest's own crystal, relaxed in r²SCAN+rVV10, in the DFT code (2 atoms): 19 s on 8 vCPUs (AMD EPYC).", "the guest's own crystal, relaxed in PBEsol, in the DFT code (2 atoms): 13 s on 8 vCPUs (AMD EPYC)."]}